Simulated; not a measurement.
{"series": "Adsorption of the disubstituted silanes, SiH2X2, on bare C54-TiSi₂(001)", "what_changes": "the group X", "about": "These values are gathered from the members' own records, and the series may have further members that aren't given here. A pair of members is compared in the methods that have both. The methods disagree on it if two put it in opposite orders, each by more than any stated margin, and it's otherwise too close to tell if one is within that margin. Signs are counted likewise. A percentage is null where the mean size is within the margin. Agreement between methods doesn't show that they're right.", "quantities": [{"quantity": "adsorption energy, in eV", "methods_and_checks": ["Plane-wave PAW DFT, with one adsorbate in a periodic slab's cell. A learned potential proposed the poses, r²SCAN+rVV10 relaxed the best, and the other functionals took its lowest structure, which they relaxed again on metals and left as it was elsewhere, so another form may be lower in them. Each value is for the lowest structure found in which the adsorbate stays whole, counted from the clean slab and the free adsorbate, and is negative for binding. A member that reacted in every start, or in effect in its lowest structure, is missing. Reactions weren't searched for and no barrier was calculated, so a member with no remark on a lower product may be only metastable too. Members can also differ in their cell, as each one's coverage shows, and unlike surfaces in their slab's thickness and in how fully they're ended."], "members": [{"member": "SiH2Cl2", "note": "0.6 per nm²; Si bonded to the surface's Ti at 2.57 Å; counted from a metastable form of the clean slab; the search also met a lower product of a reaction, at -3.29 eV in r²SCAN+rVV10; its class is unchecked against measurements; its own record has a doubt", "r²SCAN+rVV10": -1.3, "rev-vdW-DF2": -1.3, "optB88-vdW": -1.18}, {"member": "SiH2I2", "note": "0.6 per nm²; I bonded to the surface's Ti at 2.91 Å; counted from a metastable form of the clean slab; the search also met a lower product of a reaction, at -3.90 eV in r²SCAN+rVV10; its class is unchecked against measurements", "r²SCAN+rVV10": -1.37, "rev-vdW-DF2": -1.4, "optB88-vdW": -1.44}, {"member": "SiH2(NMe2)2", "note": "0.6 per nm²; N bonded to the surface's Ti at 2.19 Å; counted from a metastable form of the clean slab; its class is unchecked against measurements", "r²SCAN+rVV10": -2.03, "rev-vdW-DF2": -1.98, "optB88-vdW": -1.98}, {"member": "SiH2(NEt2)2", "note": "0.6 per nm²; N bonded to the surface's Ti at 2.19 Å, with 2 Si–N bonds much stretched; counted from a metastable form of the clean slab; its class is unchecked against measurements; its own record has a doubt", "r²SCAN+rVV10": -1.73, "rev-vdW-DF2": -1.73, "optB88-vdW": -1.76}, {"member": "SiH2(NHtBu)2", "note": "0.6 per nm²; H bonded to the surface's Ti at 1.91 Å; counted from a metastable form of the clean slab; the search also met a lower product of a reaction, at -2.14 eV in r²SCAN+rVV10; its class is unchecked against measurements; its own record has a doubt", "r²SCAN+rVV10": -1.6, "rev-vdW-DF2": -1.52, "optB88-vdW": -1.69}], "agreement": {"margin": 0.05, "all methods": {"on_each_member's_sign": {"agree": 5, "disagree": 0}, "on_each_pair's_order": {"agree": 10, "disagree": 0}}, "rev-vdW-DF2 against r²SCAN+rVV10": {"on_each_member's_sign": {"agree": 5, "disagree": 0}, "on_each_pair's_order": {"agree": 10, "disagree": 0}, "mean_difference": 0.02, "mean_absolute_difference_as_percent_of_the_mean_size": 2.0, "mean_absolute_difference_in_changes_between_members_as_percent_of_their_mean_size": 14.8}, "optB88-vdW against r²SCAN+rVV10": {"on_each_member's_sign": {"agree": 5, "disagree": 0}, "on_each_pair's_order": {"agree": 10, "disagree": 0}, "mean_difference": -0.004, "mean_absolute_difference_as_percent_of_the_mean_size": 4.5, "mean_absolute_difference_in_changes_between_members_as_percent_of_their_mean_size": 29.7}}}]}